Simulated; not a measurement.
{"reaction": "RhF6 + Al(N(CH3)2)3 → Rh(N(CH3)2)F5 + Al(N(CH3)2)2F", "what": "Exchange of ligands in the gas: F on Rh changes places with N(CH3)2 on the Al of Al(N(CH3)2)3.", "about": "One reaction of two uncharged molecules in the gas. The first is a precursor for atomic layer or chemical vapour deposition, a fragment of one or the product of its earlier exchanges, and the other a co-reactant, etchant, by-product or radical that it may meet. Such reactions run where doses overlap, and are only analogues of those on a surface. The reaction was listed by rule, so the same pair may react faster in another way, and its molecules may never have been made. Each is taken as a monomer, though some, such as BH3 and many of Al's, dimerise. Formulas show which atoms are joined, and no multiple bonds.", "method": {"program": "PySCF 2.15.1, in Gaussian basis sets with density fitting. Elements beyond Kr have scalar-relativistic core potentials, and lighter ones no relativity.", "search": "The learned potential OrbMol-v2 searched each molecule's shapes, conformers and spins. It sought the path from random guesses with the bonds half made, and by drawing the free molecules together, and followed each saddle down on both sides. Isomers of one complex are taken to interconvert freely.", "structures": "The lowest few forms of each molecule and the lowest path's saddles were relaxed in ωB97X-D3(BJ), in def2-TZVP with def2-SVP on C and H. So were that path's intermediates, and the reactants' complex and the deepest one where the potential binds them by over 34 kJ/mol, in one whole spin. That functional also gave the harmonic vibrations (by finite differences), the dipoles, the Mayer bond orders and the Hirshfeld charges, whose free atoms are spherical, spin-restricted Hartree–Fock ones.", "energies": "Single points on those structures in def2-TZVPD, with no counterpoise correction. ωB97M-V is the main method, and each molecule has the spin that is lowest in it. Open shells are unrestricted, and so is a singlet saddle, pair's complex or molecule with a partly filled d shell, where ωB97X-D3(BJ) finds that lower. Those states were tested for stability only in that functional, from which the others start. The d⁰ molecules of Cr, Ru and Os were tested too, unless a doubt says otherwise, but are taken as open shells only where all four functionals prefer that by 8 kJ/mol or more, since exact exchange favours it. Other singlet molecules are restricted and untested. r²SCAN has no exact exchange, and usually puts barriers too low. Spin–orbit coupling is left out, but for the levels of free O, OH and halogen atoms, which are from separate first-order PBE0 runs in our DFT code.", "thermal_terms": "Ideal gases at 1 bar, of rigid rotors with unscaled harmonic vibrations, each in one conformer. The entropy of modes under about 100 cm⁻¹ is damped by Grimme's formula. All the methods share these terms."}, "known_errors": ["Against measurements on small molecules, ωB97M-V missed three of our five marks. Its reaction enthalpies are off by 7 kJ/mol on average (8%) in 27 cases with no transition metal, which passed, and by 20 (24%) in 14 with one, which missed. Its 16 rates of abstraction are off threefold on average, which passed. Its 12 other rates are off twentyfold, and their changes between like cases by 106%, which missed. The worst are its only two of transition metals: Ti(NMe2)4 with NH3 is ten million times too slow, for no known reason, and Fe(CO)4 with H2, which changes spin, 20,000 times too fast. Its 20 activation energies are off by 7 kJ/mol (42%), which missed. In that order CCSD(T), which lacks that Ti case, is off by 6%, 16%, elevenfold, eightfold and 21%. Four more cases have no calculated rate. Nearly all the rates are of silanes and germanes, and none is of Mo, W, Ru, Rh or Ir, nor of an exchange between centres, a silylation, an addition to an oxo or a transfer of O.", "In 47 random cases with a rate, most of them small, a separate search from other random starts gave one over ten times higher in 1 (2%), by 300,000 times, and over ten times lower in 2.", "DFT refines only the potential's lowest saddle for a stage, unless that fails. "], "molecules": {"RhF6": {"spin": "quartet", "reacting_bonds": ["Rh–F 1.81 Å, order 0.90"], "charges_e": ["Rh +1.05"], "dipole_D": 0.0, "symmetry_number": 24}, "Al(N(CH3)2)3": {"spin": "singlet", "reacting_bonds": ["Al–N 1.78 Å, order 1.11"], "charges_e": ["Al +0.58"], "dipole_D": 0.0, "symmetry_number": 6}, "Rh(N(CH3)2)F5": {"spin": "doublet", "other_spins_over_it_kJ_mol": {"quartet": {"ωB97M-V": 20.3, "PW6B95-D3(BJ)": 23.3, "PBE0-D3(BJ)": 21.8, "r²SCAN-D4": 23.0}}, "reacting_bonds": ["Rh–N 1.96 Å, order 0.70"], "charges_e": ["Rh +0.86"], "dipole_D": 8.99, "symmetry_number": 2}, "Al(N(CH3)2)2F": {"spin": "singlet", "reacting_bonds": ["Al–F 1.66 Å, order 1.05"], "charges_e": ["Al +0.64"], "dipole_D": 2.02, "symmetry_number": 2}}, "reaction_enthalpy_at_298_K_kJ_mol": {"ωB97M-V": -401.6, "PW6B95-D3(BJ)": -387.4, "PBE0-D3(BJ)": -370.0, "r²SCAN-D4": -322.2, "range": "79.4 kJ/mol, 21% of their mean size", "signs": "agree"}, "of_which_zero_point_kJ_mol": -4.5, "reaction_entropy_at_298_K_J_mol_K": 35.4, "ωB97M-V_reaction_free_energy_at_1_bar_kJ_mol": {"100 °C": -414.7, "200 °C": -418.2, "300 °C": -421.7, "400 °C": -425.3}, "paths": [{"whole_spin": "doublet", "tries": 292, "path": "The lowest found, which DFT didn't confirm whole, so it has no rate. A lower one may exist.", "stages": [{"no_saddle_in_DFT": "The potential has one between the reactants' complex and an intermediate. Its run crashed, or ran out of time or memory."}, {"no_saddle_in_DFT": "The potential has one between an intermediate and the products' complex. Its run crashed, or ran out of time or memory."}]}, {"whole_spin": "quartet", "tries": 112, "path": "The lowest found, which DFT didn't confirm whole, so it has no rate. A lower one may exist.", "stages": [{"unchecked": "On the potential the free reactants can fall together into the products' complex with no barrier. DFT's check of that failed."}], "lowest_complexes_found": [{"what": "the products' complex", "enthalpy_over_the_free_reactants_at_298_K_kJ_mol": {"ωB97M-V": -958.2, "PW6B95-D3(BJ)": -928.7, "PBE0-D3(BJ)": -866.9, "r²SCAN-D4": -775.3, "range": "182.9 kJ/mol, 21% of their mean size", "signs": "agree"}, "entropy_at_298_K_J_mol_K": -120.8, "parting": ["Rh–F 4.05 Å, order 0.00", "Al–N 4.06 Å, order 0.00"], "forming": ["Rh–N 1.88 Å, order 0.84", "Al–F 1.71 Å, order 1.05"], "other_bonds_between_the_two": ["F–Al 1.86 Å, order 0.61", "F–Al 1.85 Å, order 0.59", "F–Al 1.84 Å, order 0.60"], "charge_on_the_first_reactants_atoms_e": -1.21, "spin_on_them": 0.22}, {"what": "the reactants' complex", "enthalpy_over_the_free_reactants_at_298_K_kJ_mol": {"ωB97M-V": -662.8, "PW6B95-D3(BJ)": -652.2, "PBE0-D3(BJ)": -597.8, "r²SCAN-D4": -525.4, "range": "137.4 kJ/mol, 23% of their mean size", "signs": "agree"}, "entropy_at_298_K_J_mol_K": -163.3, "parting": ["Rh–F 2.08 Å, order 0.33", "Al–N 2.03 Å, order 0.52"], "forming": ["Rh–N 3.92 Å, order 0.00", "Al–F 1.85 Å, order 0.56"], "other_bonds_between_the_two": ["F–Al 1.91 Å, order 0.50", "F–Al 1.91 Å, order 0.50"], "charge_on_the_first_reactants_atoms_e": -0.72, "spin_on_them": 1.01}]}], "doubts": ["Some of these results are doubtful; see the notes after them."], "notes_on_the_results": {"doubts": ["Rh(N(CH3)2)F5 mixes spins (⟨S²⟩ is 1.52 in ωB97M-V, for 0.75), so one determinant describes it poorly, and nothing was projected out.", "At 100 °C and 1 bar a complex's free energy in ωB97M-V is 496 kJ/mol under both the free reactants' and the products'. So once collisions have cooled it the pair can be held there."]}, "run_times": ["search over shapes, conformers and spins, with the learned potential OrbMol-v2, 3 runs (7 to 20 atoms): 31 to 112 s each on 4 vCPUs (AMD EPYC, Intel Xeon).", "ωB97X-D3(BJ) relaxations and vibrations, and single points in four functionals, in PySCF, 2 runs (7 to 28 atoms): 1,302 to 8,030 s each on 16 vCPUs (AMD EPYC).", "search over shapes, conformers and spins, with the learned potential OrbMol-v2 (28 atoms): 123 s on 16 vCPUs (AMD EPYC).", "ωB97X-D3(BJ) relaxations and vibrations, and single points in four functionals, in PySCF, 2 runs (15 to 20 atoms): 693 to 5,490 s each on 8 vCPUs (AMD EPYC).", "search for a reaction's path, with the learned potential OrbMol-v2, 3 runs (35 atoms): 1,895 to 3,873 s each on 16 vCPUs (AMD EPYC, Intel Xeon).", "a saddle search in PySCF, with no result as it passed its time limit, 2 runs: 60,004 s each on 32 vCPUs (AMD EPYC, Intel Xeon).", "a saddle search in PySCF, with no result as it passed its time limit, 2 runs: 60,004 s each on 60 vCPUs (Intel Xeon).", "single points along a path in PySCF, with no result as it passed its time limit: 60,004 s on 32 vCPUs (AMD EPYC).", "single points along a path in PySCF, with no result as it passed its time limit: 60,004 s on 60 vCPUs (AMD EPYC).", "ωB97X-D3(BJ) relaxation of a complex, its vibrations, and single points in four functionals, in PySCF, 2 runs (35 atoms): 16,788 to 23,776 s each on 32 vCPUs (AMD EPYC, Intel Xeon)."]}